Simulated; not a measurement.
{"series": "Adsorption of ammonia and the methylamines on bare monoclinic WO₃(001)", "what_changes": "the number of methyl groups", "about": "These values are gathered from the members' own records, and the series may have further members that aren't given here. A pair of members is compared in the methods that have both. The methods disagree on it if two put it in opposite orders, each by more than any stated margin, and it's otherwise too close to tell if one is within that margin. Signs are counted likewise. A percentage is null where the mean size is within the margin. Agreement between methods doesn't show that they're right.", "quantities": [{"quantity": "adsorption energy, in eV", "methods_and_checks": ["Plane-wave PAW DFT, with one adsorbate in a periodic slab's cell. A learned potential proposed the poses, r²SCAN+rVV10 relaxed the best, and the other functionals took its lowest structure, which they relaxed again on metals and left as it was elsewhere, so another form may be lower in them. Each value is for the lowest structure found in which the adsorbate stays whole, counted from the clean slab and the free adsorbate, and is negative for binding. A member that reacted in every start, or in effect in its lowest structure, is missing. Reactions weren't searched for and no barrier was calculated, so a member with no remark on a lower product may be only metastable too. Members can also differ in their cell, as each one's coverage shows, and unlike surfaces in their slab's thickness and in how fully they're ended."], "members": [{"member": "NH3", "note": "0.9 per nm²; N bonded to the surface's W at 2.33 Å, hydrogen-bonded", "r²SCAN+rVV10": -1.58, "rev-vdW-DF2": -1.42, "RPBE-D3": -1.2, "HSE06-D3": -1.4, "ωB97M-V": -1.53}, {"member": "HNMe2", "note": "0.9 per nm²; N bonded to the surface's W at 2.39 Å", "r²SCAN+rVV10": -1.66, "rev-vdW-DF2": -1.41, "RPBE-D3": -1.31, "HSE06-D3": -1.44, "ωB97M-V": -1.67}, {"member": "NMe3", "note": "0.9 per nm²; N bonded to the surface's W at 2.54 Å", "r²SCAN+rVV10": -1.16, "rev-vdW-DF2": -0.9, "RPBE-D3": -1.02, "HSE06-D3": -1.16, "ωB97M-V": -1.2}], "agreement": {"margin": 0.05, "all methods": {"on_each_member's_sign": {"agree": 3, "disagree": 0}, "on_each_pair's_order": {"agree": 2, "disagree": 0, "too_close_to_tell": 1}}, "rev-vdW-DF2 against r²SCAN+rVV10": {"on_each_member's_sign": {"agree": 3, "disagree": 0}, "on_each_pair's_order": {"agree": 2, "disagree": 0, "too_close_to_tell": 1}, "mean_difference": 0.223, "mean_absolute_difference_as_percent_of_the_mean_size": 15.2, "mean_absolute_difference_in_changes_between_members_as_percent_of_their_mean_size": 20.0}, "RPBE-D3 against r²SCAN+rVV10": {"on_each_member's_sign": {"agree": 3, "disagree": 0}, "on_each_pair's_order": {"agree": 3, "disagree": 0}, "mean_difference": 0.29, "mean_absolute_difference_as_percent_of_the_mean_size": 19.8, "mean_absolute_difference_in_changes_between_members_as_percent_of_their_mean_size": 48.0}, "HSE06-D3 against r²SCAN+rVV10": {"on_each_member's_sign": {"agree": 3, "disagree": 0}, "on_each_pair's_order": {"agree": 2, "disagree": 0, "too_close_to_tell": 1}, "mean_difference": 0.133, "mean_absolute_difference_as_percent_of_the_mean_size": 9.1, "mean_absolute_difference_in_changes_between_members_as_percent_of_their_mean_size": 44.0}, "ωB97M-V against r²SCAN+rVV10": {"on_each_member's_sign": {"agree": 3, "disagree": 0}, "on_each_pair's_order": {"agree": 3, "disagree": 0}, "mean_difference": 0.0, "mean_absolute_difference_as_percent_of_the_mean_size": 2.3, "mean_absolute_difference_in_changes_between_members_as_percent_of_their_mean_size": 18.0}}}]}